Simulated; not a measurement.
{"property": "segregation of a dopant, solute or vacancy to a planar fault", "host": "Zr", "host_structure": "hcp", "fault": "I2 stacking fault on (0 0 0 1)", "guest": "interstitial N", "series": ["Interstitials at the I2 stacking fault on (0 0 0 1) in hcp Zr"], "definition": "A segregation energy is that of the cell with the guest at a site, less that with it at the reference, 12.9 Å from the fault's middle. A negative one means that the fault binds the guest.", "method": "r²SCAN, with plane waves and PAW, in a fixed periodic cell of 120 sites, in which the faults lie 26 Å apart and the guest 11.2 Å from its images. The learned potential PET-MAD, which knows no charge, relaxed 10 starts, in the empty spheres near the fault and far from it. r²SCAN relaxed every atom from 4 starts, among them the potential's lowest forms, keeping each start's symmetry. The plane waves faded out smoothly about a cutoff of 510 eV, with Gaussian smearing of 0.2 eV, and energies are taken to zero width. It was relaxed on 3×3×1 k-points, and its energy is on 6×6×2. The DFT code's search for lower electronic states ran on each final structure, on the coarser mesh, and included magnetic ones. PBEsol and RPBE repeated the main sites as single points on r²SCAN's structures, at 480 and 480 eV. The structures were scaled by 0.986 for PBEsol and 1.007 for RPBE, which brings the pure host to that functional's own volume. There is no spin–orbit coupling, and no vibration or temperature. Neighbours are listed out to 3.89 Å, or to 1.22 times the nearest one's distance if that is more.", "known_errors": "These segregation energies haven't been checked against measurements. Wider or longer cells, or denser k-meshes, moved the energies of ten substitutional solutes in nonmagnetic elemental metals by 0.005 eV (5%) on average, and at most by 0.02. Larger cells weren't tried in compounds. A search with three times the starts and no symmetry changed one of 13 cases drawn at random, none of them an interstitial, by over 0.01 eV. That was Ni in TiN, by 0.06, which can leave its site in several directions. A metal's expansion is an estimate, corrected by the finer mesh's stress and a guessed stiffness, and can differ by 0.05 Å from its relaxed structure's.", "segregation_energy_on_the_lowest_site_found_in_the_fault's_own_layers_eV": {"r2SCAN": -0.014, "PBEsol": 0.016, "RPBE": 0.0}, "agreement": "The methods disagree on the sign. They span 0.03, or 300% of their mean size.", "sites": [{"height_ang": 0.0, "segregation_energy_eV": {"r2SCAN": 0.083}, "r2SCAN": {"neighbours_ang": "6 Zr at 2.254", "segregation_on_the_coarser_mesh_eV": 0.056}}, {"height_ang": -2.62, "segregation_energy_eV": {"r2SCAN": -0.014, "PBEsol": 0.016, "RPBE": 0.0}, "r2SCAN": {"neighbours_ang": "3 Zr at 2.224, 3 Zr at 2.275", "segregation_on_the_coarser_mesh_eV": -0.039}}, {"height_ang": -3.89, "segregation_energy_eV": {"r2SCAN": 1.199}, "r2SCAN": {"neighbours_ang": "3 Zr at 2.054, 1 Zr at 2.411, 1 Zr at 2.426, 3 Zr at 3.738", "segregation_on_the_coarser_mesh_eV": 1.177}}, {"height_ang": -12.91, "role": "the reference", "stands_at_eV": 0.0, "r2SCAN": {"neighbours_ang": "6 Zr at 2.245"}}], "relaxation_volume_at_the_reference_from_the_cell's_pressure_r2SCAN_ang3": 4.2, "clean_fault_r2SCAN": {"energy_mJ_per_m2": 286, "expansion_along_the_normal_ang": 0.04, "volume_for_each_site_ang3": 23.54}, "perfect_crystal_r2SCAN": {"space_group": "P6_3/mmc (194)", "unstrained_cell_to_which_the_indices_refer": {"a_ang": 3.245, "b_ang": 3.245, "c_ang": 5.155, "alpha": 90.0, "beta": 90.0, "gamma": 120.0}, "bulk_modulus_at_fixed_shape_and_sites_GPa": 95}, "structures_r2SCAN": {"about": "The atoms are those nearest the guest, in Å from it, with z along the fault's normal.", "cell_ang": [[9.734, -5.62, 0.0], [0.0, 11.24, 0.0], [-1.622, -0.937, 25.819]], "at_a_height_of_-2.62_ang": ["N 0.000 0.000 0.000", "Zr 1.594 0.920 -1.248", "Zr 0.000 -1.841 -1.247", "Zr -1.594 0.921 -1.247", "Zr -1.598 -0.922 1.331", "Zr 0.000 1.845 1.331", "Zr 1.598 -0.923 1.331", "Zr -3.275 -1.891 -1.287", "Zr 3.275 -1.890 -1.289", "Zr 0.001 3.782 -1.289", "Zr 0.010 0.006 4.008", "Zr 3.293 1.901 1.338", "Zr -0.002 -3.803 1.339", "Zr -3.294 1.900 1.339", "Zr -1.629 -0.941 -3.844", "Zr 0.003 1.887 -3.844", "Zr 1.635 -0.940 -3.844", "Zr -1.611 -2.800 3.910", "Zr -3.230 0.005 3.910", "Zr 1.632 -2.801 3.909", "Zr -1.610 2.814 3.909", "Zr 1.630 2.814 3.909", "Zr 3.252 0.005 3.909", "Zr -1.620 4.670 1.326", "Zr 3.234 -3.738 1.326", "Zr -3.236 -3.738 1.327", "Zr -4.855 -0.933 1.327", "Zr 3.238 3.756 -1.275", "Zr 4.872 0.926 -1.275", "Zr 1.633 -4.682 -1.275"], "at_the_reference": ["N 0.000 0.000 0.000", "Zr -1.595 -0.921 1.283", "Zr 1.595 0.921 -1.283", "Zr 0.000 1.843 1.282", "Zr 1.596 -0.922 1.282", "Zr 0.000 -1.843 -1.282", "Zr -1.596 0.922 -1.282", "Zr 3.261 1.883 1.309", "Zr -3.261 -1.883 -1.309", "Zr 0.000 -3.766 1.309", "Zr 3.262 -1.883 -1.309", "Zr -3.262 1.883 1.309", "Zr 0.000 3.766 -1.309", "Zr 1.630 0.941 3.867", "Zr -1.630 -0.941 -3.867", "Zr -0.002 -1.886 3.868", "Zr 1.634 -0.941 -3.868", "Zr -1.634 0.941 3.868", "Zr 0.002 1.886 -3.868", "Zr 3.244 3.750 -1.296", "Zr 4.870 0.934 -1.296", "Zr -3.244 -3.750 1.296", "Zr -1.626 4.684 1.296", "Zr 1.626 -4.684 -1.296", "Zr 3.244 -3.751 1.296", "Zr -3.244 3.751 -1.296", "Zr -4.870 -0.934 1.296", "Zr 0.001 -3.756 -3.866", "Zr 3.252 -1.879 3.866", "Zr -3.252 1.879 -3.866"]}, "run_times": ["r²SCAN relaxation of the perfect crystal, in the DFT code (2 atoms): 15 s on 8 vCPUs (AMD EPYC).", "r²SCAN relaxation of a fault, with single points of it and of the perfect crystal, in the DFT code (10 atoms): 122 s on 16 vCPUs (AMD EPYC).", "a search of a guest's sites and forms on the learned potential PET-MAD (120 atoms): 28 s on 16 vCPUs (AMD EPYC).", "r²SCAN runs of the wide cell without a guest, in the DFT code, 2 runs (120 atoms): 317 to 663 s each on 16 vCPUs (AMD EPYC 9755, Intel Xeon).", "r²SCAN relaxation and single point of a guest at one site, in the DFT code, 4 runs (121 atoms): 998 to 3,100 s each on 16 vCPUs (AMD EPYC, Intel Xeon).", "PBEsol search for the perfect crystal's volume, in the DFT code (2 atoms): 27 s on 8 vCPUs (Intel Xeon).", "PBEsol single points on r²SCAN's structures, in the DFT code, 2 runs (121 atoms): 1,159 to 1,961 s each on 16 vCPUs (Intel Xeon).", "RPBE search for the perfect crystal's volume, in the DFT code (2 atoms): 25 s on 8 vCPUs (Intel Xeon).", "RPBE single points on r²SCAN's structures, in the DFT code, 2 runs (121 atoms): 835 to 1,145 s each on 16 vCPUs (AMD EPYC 9755)."]}